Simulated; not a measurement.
{"film": "amorphous In–Ga–Zn oxide (In:Ga:Zn = 1:1:2)", "defect": "one added F", "series": "Added F atoms in amorphous In–Ga–Zn oxide (In:Ga:Zn = 1:1:2), from site to site", "method": "Plane-wave PAW DFT in our DFT code, at the one k-point (¼, ¼, ¼) and at the film's own fixed lattice. r²SCAN found the structures, with the middle of a smooth cutoff at 330 eV in the searches and then at 540 eV. HSE06, DD-PBE0 and HISS are single points at those structures, at 510 eV. DD-PBE0 has 1/ε∞ = 0.28 of exact exchange, by the film's calculated ε∞, and HISS is a double range-separated hybrid. An even number of electrons was relaxed without spin, and then tested for a lower magnetic state in r²SCAN, but not in the hybrids. \"HSE06, relaxed\" is no single point, but has each structure converged again in HSE06. At each charge DFT relaxed starting structures about the site. Where a first round of those gave a form of the wanted sort, with an even number of electrons, a learned potential proposed more. The lowest form of that sort was taken, which needn't be the lowest in the cell. Where hops were searched, it then settled, step by step, into any lower minimum that it reaches with its charge kept, either over less than 0.2 eV or, if that minimum is no hop away, by a way no higher than its lowest hop. The film wasn't annealed about it. Only the ion F⁻ was searched, between the film's atoms or in the place of an O that it pushes out. The first starts lay within about 3.5 Å of the chosen O, and were followed wherever they relaxed to. A hop moves the defect by over 1.5 Å, or changes which anions are bonded to each other. It keeps its charge all the way, and in r²SCAN has a barrier back of at least 0.15 eV. Ways on which the charge leaves for a band weren't aimed at, and don't count. A move of under 2.5 Å counts only if the ion both loses a metal and gains one. Changing places with an O was hardly searched. A hop may only cross the void that it's in, and leaving that can take several times as much, so the lowest doesn't show how mobile it is. A hop's barrier is r²SCAN's highest saddle over the start, with no zero-point energy or correction for images. Where it has several, those within 0.1 eV of that one were tested too, and some lower ones, as where its prefactor is large. Its rate adds the waiting time over any of them that lengthens the wait by a quarter or more in some method. An untested one may still be the slowest. A rate is along that one way, and counts no time in any minimum but the start. A hop's end may fall further. A single hop may be undone, so these aren't the activation energies of diffusion. Climbing-image nudged elastic bands (NEBs) ran towards the likeliest neighbouring minima. A saddle was sought at each hump, and any that converged was relaxed down both sides, until saddles, or NEBs with no hump, joined the two ends, or a few rounds had run. The lowest hops found are given, with each sort of end in turn. Rates are from harmonic transition-state theory with quantum modes and no thermal expansion, times Skodje and Truhlar's tunnelling factor for a parabolic barrier. A prefactor is one saddle's rate divided by exp(−barrier/kT), so it includes the zero-point energy, which the barrier leaves out. Every method's rate has r²SCAN's prefactor, in which any other mode within 15 cm⁻¹ of zero counts as 15. The modes are the whole cell's, at the lower cutoff. Structures and charges are r²SCAN's. A way that was still unjoined after a few rounds of NEBs was dropped, unless those put it under every joined hop, in which case more were run. In, Ga and Zn count as bonded to O, F or N within 2.65, 2.35 and 2.5 Å, and to Cl within 0.35 more. Two anions are bonded within 2.1 Å, or 2.3 with Cl. A metal's count of O leaves out an added O₂. Its bond to O is broken or made if it passes that length by 0.15 Å on both sides.", "film's_making": "The film is modelled by 8 cubic, periodic and stoichiometric cells of 162 atoms, with no surface and no hydrogen of their own. A learned potential cooled each from a melt, at 30 K/ps from 1,900 to 700 K, at no pressure. Most compositions were cooled more slowly, but those like this one then tend to crystallise. r²SCAN relaxed the cells to zero pressure, though a cube keeps a shear stress of about 1 GPa, and aged them: it put a vacancy (neutral, and +2) or a proton at each O, or a hydride beside each metal atom, relaxed, undid that and relaxed again, and kept any form that was over 0.04 eV lower with no O–O or metal–metal bond. A wider search can still find lower ones. A sputtered or ALD film isn't made so, and its structure may differ.", "known_errors": "At 14 sites of seven such defects in two compositions, r²SCAN's search was repeated with about twice the starts and paths. Two, of F and Cl in an O's place, found lower starts and hadn't ended. Of the others' 14 lowest barriers, eight stayed within 0.05 eV, and six fell, by 3 to 23%, so a lower hop is often missed. Converged again in cells four times as large, in r²SCAN at the lower cutoff, 13 barriers moved by 0.06 eV (root mean square; 4% of their mean), and one of them by about 20%. Another, which moves 26 atoms, didn't converge there. At the same structures, 94 r²SCAN barriers, none of them O₂'s, differed in VASP by 0.05 eV (root mean square; 4% of their mean), and the oxide ion's by 9%. Against the RPA at the same structures, 131 barriers of F, Cl, N₂ and the oxide ion differed by 8% in r²SCAN, 4% in HSE06, 5% in DD-PBE0 and 14% in HISS (root mean squares, over their mean of 1.3 eV). These defects' prefactors weren't tested, and nor was the harmonic approximation.", "lab_check": "We know of no measured barrier or rate that is surely this defect's, so these values are unchecked.", "cell": {"atoms": "In18 Ga18 Zn36 O90", "side_Å": 12.73, "film's_density_g/cm³": 5.67}, "site": "cell 8, site 133, an O that was chosen at random, apart from its cell's others", "charges": [{"charge": "−1", "start": {"it_is": "a fluoride ion", "its_anions": [{"atom": "F", "its_metals_(and_how_many_O_each_has)": "Ga at 1.95 Å (4 O), In at 2.38 Å (5 O), In at 2.39 Å (5 O)", "Bader_charge_e": -0.81}]}, "search": "21 relaxations at neighbouring places, 25 NEBs and 24 saddles, some of which may be the same", "hops": [{"hop": "F moves to another place", "its_move_Å": 2.51, "its_metals": {"kept": "In", "lost": "InGa", "gained": "InZn"}, "saddles_on_the_way": 2, "film's_change": {"furthest_move": "O by 2.61 Å", "move_over_0.5_Å": "5 O, 1 F and 1 Ga", "bonds_broken": "1 In–O, 1 Ga–O and 4 Zn–O", "bonds_made": "3 In–O, 1 Ga–O and 3 Zn–O"}, "saddle": {"its_unstable_mode_moves_most": "O", "its_anions": [{"atom": "F", "its_metals_(and_how_many_O_each_has)": "In at 2.10 Å (4 O), In at 2.21 Å (5 O)", "Bader_charge_e": -0.79}], "moving_O's_metals": "Ga at 1.82 Å (4 O), In at 2.05 Å (6 O), Zn at 2.44 Å (5 O)", "atoms_within_3.5_Å_of_the_moving_O_xyz": "O 0.00 0.00 0.00; Ga 0.53 1.26 -1.20; In 0.77 0.55 1.82; Zn -2.25 0.54 0.77; O 0.81 2.49 0.25; F 1.94 -1.11 -1.46; O -1.24 0.00 2.38; O -0.76 1.34 -2.52; O -2.96 -0.03 -0.93; O 2.06 -1.09 2.25; In 3.00 -1.42 0.33; O -0.49 -2.54 -2.18; In -0.54 -3.39 -0.26; O 1.79 1.70 -2.45", "imaginary_wavenumber_cm⁻¹": 109}, "end": {"it_is": "a fluoride ion", "its_anions": [{"atom": "F", "its_metals_(and_how_many_O_each_has)": "Zn at 2.06 Å (4 O), In at 2.14 Å (5 O), In at 2.33 Å (5 O)", "Bader_charge_e": -0.8}]}, "end_over_the_start_eV": {"r²SCAN": 0.62, "HSE06": 0.68, "DD-PBE0": 0.69, "HISS": 0.74, "HSE06, relaxed": 0.69}, "barrier_eV": {"r²SCAN": 1.61, "HSE06": 1.71, "DD-PBE0": 1.74, "HISS": 1.86, "HSE06, relaxed": 1.72}, "barrier's_range_across_methods": {"eV": 0.25, "percent_of_their_mean": 14}, "zero-point_change_eV": -0.04, "rates": {"100 °C": {"prefactor_THz": 88.0, "log10_of_the_rate_per_second": {"r²SCAN": -7.9, "HSE06": -9.1, "DD-PBE0": -9.5, "HISS": -11.2, "HSE06, relaxed": -9.2}, "range_in_decades": 3.4}, "250 °C": {"prefactor_THz": 81.0, "log10_of_the_rate_per_second": {"r²SCAN": -1.6, "HSE06": -2.5, "DD-PBE0": -2.8, "HISS": -4.0, "HSE06, relaxed": -2.6}, "range_in_decades": 2.4}, "400 °C": {"prefactor_THz": 79.0, "log10_of_the_rate_per_second": {"r²SCAN": 1.8, "HSE06": 1.1, "DD-PBE0": 0.9, "HISS": 0.0, "HSE06, relaxed": 1.0}, "range_in_decades": 1.9}}}, {"hop": "F moves to another place", "its_move_Å": 3.63, "its_metals": {"kept": "In", "lost": "InGa", "gained": "Zn"}, "saddles_on_the_way": 5, "film's_change": {"furthest_move": "F by 3.63 Å", "move_over_0.5_Å": "1 F, 8 O, 3 Zn, 2 Ga and 2 In", "bonds_broken": "3 In–O, 3 Ga–O and 10 Zn–O", "bonds_made": "3 In–O, 2 Ga–O and 9 Zn–O"}, "saddle": {"its_unstable_mode_moves_most": "O", "its_anions": [{"atom": "F", "its_metals_(and_how_many_O_each_has)": "In at 2.14 Å (6 O), In at 2.32 Å (5 O)", "Bader_charge_e": -0.8}], "moving_O's_metals": "Zn at 1.96 Å (4 O), Zn at 2.00 Å (5 O), In at 2.13 Å (5 O), In at 2.65 Å (6 O)", "atoms_within_3.5_Å_of_the_moving_O_xyz": "O 0.00 0.00 0.00; Zn -0.98 -1.65 -0.41; Zn 0.56 -0.44 1.88; In -1.44 1.40 -0.71; F -0.09 0.81 -2.50; In 1.84 0.13 -1.89; O 0.00 -2.40 1.22; O 0.79 2.93 -0.21; O 0.95 1.52 2.53; O -1.54 2.53 1.20; O 3.03 1.02 0.21; O 2.02 -1.99 -1.55; Ga 0.25 2.87 1.51; O -0.81 -2.31 -2.24; Zn 1.43 -3.10 0.10", "imaginary_wavenumber_cm⁻¹": 38}, "end": {"it_is": "a fluoride ion", "its_anions": [{"atom": "F", "its_metals_(and_how_many_O_each_has)": "In at 2.07 Å (5 O), Zn at 2.24 Å (5 O)", "Bader_charge_e": -0.79}]}, "end_over_the_start_eV": {"r²SCAN": 1.04, "HSE06": 1.09, "DD-PBE0": 1.08, "HISS": 1.01, "HSE06, relaxed": 1.1}, "barrier_eV": {"r²SCAN": 1.69, "HSE06": 1.97, "DD-PBE0": 2.01, "HISS": 2.18}, "barrier's_range_across_methods": {"eV": 0.5, "percent_of_their_mean": 25}, "zero-point_change_eV": -0.08, "other_saddles_that_slow_it": [{"over_r²SCAN's_highest_eV": {"r²SCAN": -0.14, "HSE06": -0.21, "DD-PBE0": -0.23, "HISS": -0.24}, "imaginary_wavenumber_cm⁻¹": 50, "zero-point_change_eV": -0.06, "prefactor_THz": {"100 °C": 3400.0, "250 °C": 3000.0, "400 °C": 2800.0}}, {"over_r²SCAN's_highest_eV": {"r²SCAN": -0.17, "HSE06": -0.32, "DD-PBE0": -0.37, "HISS": -0.56}, "imaginary_wavenumber_cm⁻¹": 43, "zero-point_change_eV": -0.02, "prefactor_THz": {"100 °C": 190.0, "250 °C": 210.0, "400 °C": 220.0}}, {"over_r²SCAN's_highest_eV": {"r²SCAN": -0.18, "HSE06": -0.3, "DD-PBE0": -0.31, "HISS": -0.33}, "imaginary_wavenumber_cm⁻¹": 88, "zero-point_change_eV": -0.05, "prefactor_THz": {"100 °C": 630.0, "250 °C": 580.0, "400 °C": 550.0}}], "rates": {"100 °C": {"prefactor_THz": 78000.0, "log10_of_the_rate_per_second": {"r²SCAN": -6.5, "HSE06": -9.7, "DD-PBE0": -10.3, "HISS": -12.6}, "range_in_decades": 6.1}, "250 °C": {"prefactor_THz": 67000.0, "log10_of_the_rate_per_second": {"r²SCAN": -0.5, "HSE06": -2.3, "DD-PBE0": -2.7, "HISS": -4.3}, "range_in_decades": 3.7}, "400 °C": {"prefactor_THz": 62000.0, "log10_of_the_rate_per_second": {"r²SCAN": 2.8, "HSE06": 1.6, "DD-PBE0": 1.3, "HISS": 0.2}, "range_in_decades": 2.6}}, "notes": ["At the saddle, a run in relaxed HSE06 failed.", "Its prefactor is unusually large, as the modes are much softer at the saddle. The harmonic rate may be too high.", "Its rates count the other saddles given too, while the barrier and the prefactor beside them are those of r²SCAN's highest alone. A height over it is from single points at both saddles, as the search left them, with spin tested only at a narrow gap.", "Much of the cell rearranges on the way, so its barrier and prefactor may depend strongly on the cell's size."]}], "barriers_of_the_other_hops_that_were_found,_in_r²SCAN_at_the_lower_cutoff_eV": [2.11, 2.14]}], "note_on_the_runs": "A run of rough relaxations has up to four, with the time of all and the steps of the longest.", "run_times": ["rough r²SCAN relaxations of a search, in our DFT code, 6 runs (163 atoms): 234 to 1,308 s each on 4 vCPUs (AMD EPYC, Intel Xeon).", "rough r²SCAN bands, with their saddles and descents, in our DFT code, 25 runs (163 atoms): 320 to 10,429 s each on 4 vCPUs (AMD EPYC, Intel Xeon).", "r²SCAN saddle search and single point, in our DFT code, 2 runs (163 atoms): 268 to 353 s each on 8 vCPUs (AMD EPYC).", "single points in HSE06, DD-PBE0, HISS, with the search for lower states, in our DFT code, 4 runs (163 atoms): 42 to 43 s each on one H100.", "HSE06 saddle search and single point, in our DFT code (163 atoms): 28 s on one H100.", "r²SCAN relaxation and single point, in our DFT code, 2 runs (163 atoms): 216 to 405 s each on 8 vCPUs (AMD EPYC, Intel Xeon).", "HSE06 relaxation and single point, in our DFT code, 2 runs (163 atoms): 24 s each on one H100.", "the whole cell's rough r²SCAN force constants, by finite differences, in our DFT code, 3 runs (163 atoms): 13,302 to 27,539 s each on 4 vCPUs (AMD EPYC, Intel Xeon).", "the whole cell's rough r²SCAN force constants, by finite differences, in our DFT code, 4 runs (163 atoms): 199 to 218 s each on one H100.", "single points in r²SCAN, HSE06, DD-PBE0, HISS, with the search for lower states, in our DFT code, 5 runs (163 atoms): 43 to 62 s each on one H100."]}